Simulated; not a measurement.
{"formula": "Ti10Ga6N", "space_group": "P-31m", "property": "phonon spectrum", "method": {"name": "harmonic phonons by finite displacements in r²SCAN", "program": "The DFT code for the forces and phonopy 4.13 for the interpolation, with our own scripts for the force constants and sums", "known_error": "In our tests on crystals that r²SCAN makes magnetic metals, the highest optical frequency at Γ, without any longitudinal shift, was typically 4% from the measured one and at worst 19% (12 crystals), but it gave a stable ferromagnet (hcp Co) a large imaginary mode in two programs."}, "notes": ["The force constants are from frozen waves at 4 distinct wavevectors, on a superlattice that is at least 10 Å across.", "The electrons are smeared by 0.15 eV, which weakens any anomaly that comes from the Fermi surface.", "The sums over the modes are given whether or not the crystal survives to each temperature, and leave out anharmonicity, thermal expansion, the electrons' part and the spins' part.", "The k-points can move a metal's low modes far: in our tests a denser mesh raised one by half in one metal, and made a large imaginary one real in another.", "The spectrum is that of this magnetic state, and weak moments that the real metal lacks could hide an instability.", "An instability that the Fermi surface causes between the calculated wavevectors could be missed, as could a weak one to a uniform strain.", "The Debye temperature is that of a Debye spectrum with the same mean frequency, and can lie far from the usual one, which rests on the sound waves.", "The dispersion's lines are in the reciprocal axes of the conventional cell, and run from Γ up to the wave that doubles the primitive cell. A point with * is interpolated, which is least sure for the lowest branches, and can make a real mode imaginary.", "The remaining notes are on the crystal's structure and ground state.", "r²SCAN can give a metal moments that are too large, or that the real one lacks, and can choose the wrong order."], "structure": {"cell": {"a": 7.562, "c": 5.277}, "sites": [["Ti", "2c", "1/3", "2/3", 0], ["Ti", "2d", "1/3", "2/3", 0.5], ["Ti", "6k", 0.2298, 0, 0.2375], ["Ga", "6k", 0.3999, 0, 0.7446], ["N", "1a", 0, 0, 0]], "relaxed_in": "r²SCAN", "starting_structure": "a guess, made by putting other elements into another crystal's structure, and relaxing or resizing it with learned potentials"}, "values": {"has_imaginary_modes": false, "highest_frequency_cm-1": 480, "optical_frequencies_at_gamma_cm-1": [52, 52, 131, 131, 134, 134, 135, 135, 147, 149, 151, 151, 161, 178, 181, 181, 191, 193, 193, 193, 193, 199, 216, 216, 216, 218, 238, 238, 241, 248, 248, 254, 264, 264, 271, 273, 275, 275, 281, 281, 289, 289, 296, 297, 320, 430, 475, 475], "frequencies_at_zone_boundary_cm-1": {"M": [52, 76, 90, 99, 102, 104, 105, 126, 127, 133, 137, 146, 153, 159, 161, 162, 166, 177, 180, 183, 188, 194, 199, 202, 204, 205, 210, 214, 224, 227, 237, 240, 240, 247, 248, 257, 257, 258, 259, 270, 280, 286, 287, 290, 290, 294, 311, 313, 429, 476, 477], "L": [76, 83, 94, 95, 97, 100, 130, 135, 141, 141, 144, 146, 151, 160, 164, 166, 171, 171, 173, 174, 180, 187, 191, 192, 198, 204, 207, 208, 238, 246, 248, 252, 253, 256, 259, 260, 262, 270, 274, 277, 281, 284, 290, 290, 295, 298, 299, 300, 441, 480, 480], "A": [88, 88, 88, 88, 102, 102, 119, 119, 139, 140, 148, 160, 160, 164, 164, 165, 171, 175, 175, 177, 177, 179, 184, 190, 190, 210, 210, 215, 239, 239, 245, 245, 247, 251, 254, 274, 277, 277, 280, 280, 282, 283, 283, 284, 284, 293, 305, 312, 443, 479, 479]}, "dispersion_cm-1": {"(ζ, 0, 0)": {"ζ = 0": [0, 0, 0, 52, 52, 131, 131, 134, 134, 135, 135, 147, 149, 151, 151, 161, 178, 181, 181, 191, 193, 193, 193, 193, 199, 216, 216, 216, 218, 238, 238, 241, 248, 248, 254, 264, 264, 271, 273, 275, 275, 281, 281, 289, 289, 296, 297, 320, 430, 475, 475], "ζ = 1/4*": [43, 52, 55, 75, 83, 118, 125, 126, 130, 136, 137, 142, 146, 158, 158, 164, 169, 173, 178, 183, 186, 194, 200, 206, 208, 214, 215, 216, 221, 233, 238, 240, 246, 247, 248, 253, 255, 264, 269, 276, 277, 284, 285, 290, 292, 293, 303, 317, 430, 475, 476], "ζ = 1/2": [52, 76, 90, 99, 102, 104, 105, 126, 127, 133, 137, 146, 153, 159, 161, 162, 166, 177, 180, 183, 188, 194, 199, 202, 204, 205, 210, 214, 224, 227, 237, 240, 240, 247, 248, 257, 257, 258, 259, 270, 280, 286, 287, 290, 290, 294, 311, 313, 429, 476, 477]}, "(ζ, ζ, 0)": {"ζ = 0": [0, 0, 0, 52, 52, 131, 131, 134, 134, 135, 135, 147, 149, 151, 151, 161, 178, 181, 181, 191, 193, 193, 193, 193, 199, 216, 216, 216, 218, 238, 238, 241, 248, 248, 254, 264, 264, 271, 273, 275, 275, 281, 281, 289, 289, 296, 297, 320, 430, 475, 475], "ζ = 1/3*": [58, 70, 94, 94, 108, 108, 118, 118, 119, 131, 131, 153, 162, 162, 167, 173, 173, 178, 178, 180, 184, 189, 189, 200, 200, 206, 209, 209, 228, 228, 228, 236, 245, 245, 250, 250, 258, 267, 267, 267, 281, 281, 286, 287, 287, 298, 312, 312, 429, 477, 477], "ζ = 1/2": [52, 76, 90, 99, 102, 104, 105, 126, 127, 133, 137, 146, 153, 159, 161, 162, 166, 177, 180, 183, 188, 194, 199, 202, 204, 205, 210, 214, 224, 227, 237, 240, 240, 247, 248, 257, 257, 258, 259, 270, 280, 286, 287, 290, 290, 294, 311, 313, 429, 476, 477]}, "(0, 0, ζ)": {"ζ = 0": [0, 0, 0, 52, 52, 131, 131, 134, 134, 135, 135, 147, 149, 151, 151, 161, 178, 181, 181, 191, 193, 193, 193, 193, 199, 216, 216, 216, 218, 238, 238, 241, 248, 248, 254, 264, 264, 271, 273, 275, 275, 281, 281, 289, 289, 296, 297, 320, 430, 475, 475], "ζ = 1/4*": [59, 59, 67, 67, 90, 113, 113, 133, 133, 144, 145, 145, 153, 160, 160, 162, 175, 175, 180, 182, 187, 190, 190, 192, 192, 213, 213, 215, 235, 235, 236, 248, 248, 249, 255, 265, 272, 272, 277, 277, 281, 281, 286, 288, 288, 291, 297, 319, 437, 477, 477], "ζ = 1/2": [88, 88, 88, 88, 102, 102, 119, 119, 139, 140, 148, 160, 160, 164, 164, 165, 171, 175, 175, 177, 177, 179, 184, 190, 190, 210, 210, 215, 239, 239, 245, 245, 247, 251, 254, 274, 277, 277, 280, 280, 282, 283, 283, 284, 284, 293, 305, 312, 443, 479, 479]}}, "density_of_states": {"bin_width_cm-1": 25, "percent_of_modes": [0, 0, 3, 6, 5, 10, 12, 12, 7, 10, 12, 14, 3, 0, 0, 0, 0, 2, 0, 4]}, "mean_frequency_cm-1": 216, "mean_frequency_by_element_cm-1": {"Ti": 218, "Ga": 176, "N": 443}, "debye_temperature_of_the_mean_frequency_K": 415, "widest_gap_cm-1": 109, "branch_groups": [{"branches": 48, "range_cm-1": [0, 320], "kinetic_energy_percent": {"Ti": 62, "Ga": 37}}, {"branches": 1, "range_cm-1": [429, 443], "kinetic_energy_percent": {"N": 93}}, {"branches": 2, "range_cm-1": [475, 480], "kinetic_energy_percent": {"N": 92}}], "zero_point_energy_meV_per_atom": 40.2, "vibrational_free_energy_meV_per_atom": {"50 K": 40, "100 K": 38, "200 K": 24, "298 K": 0, "600 K": -114, "1000 K": -325}, "vibrational_entropy_J_per_K_mol_atoms": {"50 K": 1.7, "100 K": 7.3, "200 K": 18.9, "298 K": 27.5, "600 K": 44.0, "1000 K": 56.5}, "isochoric_heat_capacity_J_per_K_mol_atoms": {"50 K": 4.2, "100 K": 12.6, "200 K": 20.2, "298 K": 22.5, "600 K": 24.3, "1000 K": 24.7}, "isochoric_specific_heat_at_298_K_J_per_g_K": 0.421, "mean_on_site_force_constant_N_per_m": {"Ti": 146, "Ga": 146, "N": 167}, "rms_displacement_along_one_axis_at_298_K_Å": {"Ti": 0.074, "Ga": 0.079, "N": 0.071}, "rms_displacement_along_one_axis_at_0_K_Å": {"Ti": 0.043, "Ga": 0.041, "N": 0.055}, "rms_displacement_by_axis_at_298_K_Å": {"Ti": {"c": 0.073, "perpendicular to c": 0.075}, "Ga": {"c": 0.097, "perpendicular to c": 0.068}, "N": {"c": 0.073, "perpendicular to c": 0.07}}}, "ground_state": {"method": "r²SCAN", "program": "dft", "energy_above_hull_meV_per_atom": 4, "magnetic_order": "ferromagnetic"}, "notes_on_the_results": {"notes": ["The zone's boundary is listed only where a wave doubles the cell. The softest mode there has 66% of its kinetic energy on Ga and 34% on Ti. Ga moves furthest.", "The forces are those of its calculated ferromagnetic order at 0 K."]}, "run_times": {"this_property": ["r²SCAN single point, 52 runs (spin-polarised): from 25 s (17 atoms, 384 k-points) to 16 min (34 atoms, 192 k-points) on 16 vCPUs, summing to 4.2 h.", "phonopy, phonon spectrum and thermal properties from given force constants (17 atoms): 2 s on 4 vCPUs (AMD EPYC).", "phonopy, phonon density of states from given force constants (17 atoms): 2 s on 4 vCPUs (AMD EPYC).", "phonopy, phonon dispersion from given force constants (17 atoms): 1 s on 4 vCPUs (AMD EPYC).", "Together these used 67 vCPU-hours."]}}